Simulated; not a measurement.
{"material": "Cmc2₁ Bi₂SiO₅(100) on P4/nmm WO₃(001)", "family": "junctions of semiconductors and insulators", "design": {"substrate": "WO3", "film": "Bi2SiO5", "fit": 1}, "method": "One abrupt interface between two stoichiometric slabs in vacuum, at 0 K, with the film strained to the substrate. Indices are on the axes of each space group's standard setting. Each crystal was relaxed beforehand in r²SCAN+rVV10 in VASP. The learned potential PET-MAD ranked its faces and endings, and with D3 chose the arrangement, and but for magnetic metals and some other magnets set the film's thinning and inner displacements and each slab's far face, which DFT holds as they are. r²SCAN+rVV10 in our DFT code (PAW, 480 eV, dipole correction) relaxed up to 6 Å on each side of the interface, and the same atoms of each slab alone, for up to three pairs of endings. The values are those of the pair with the highest work of separation less the cost of its two cuts, which is the potential's less what the bare slabs gain in DFT. Band edges are those of the unstrained bulk crystals in HSE06, plus any spin–orbit shift, lined up by the atoms' potentials in each slab's middle, and followed to the interface along any field there. The spin–orbit shifts of Bi₂SiO₅ are HSE06's own, on that build. They're how far the whole zone's edges move, against the mean potential, when the coupling is turned on. The spin–orbit shifts of WO₃ are from r²SCAN in VASP.", "check_against_measurements": {"summary": "The valence offsets were compared with published measurements on 103 pairs, whatever face was measured, and the conduction offsets on 40, many of them derived from measured gaps. They were 0.91 and 0.93 eV off (root mean square). Half of the valence offsets were within 0.38 eV, but 19 missed by over 1 eV, and the worst by 3.9 eV. Sorted afterwards, those with a face that is said to be made neutral by a partly filled plane, or with a warning of a field, did no better than predicting no change, and those with a gap of over 6 eV were about 1.2 eV off. The work and the dipole are unchecked. About a fifth of the library was added after this comparison: most of its magnets, ordered alloys and semimetals, every crystal of over 24 atoms, and those with Pr, Nd or a noble gas.", "properties": {"valence offset": {"bar": "missed, with a mean error in a change of 0.92 eV, against a bar of 0.35 and 1.76 for predicting no change", "least_change_taken_as_resolved": "0.95 eV"}, "conduction offset": {"bar": "missed, with a mean error in a change of 0.70 eV, against a bar of 0.35 and 1.42 for predicting no change", "least_change_taken_as_resolved": "0.95 eV"}}}, "known_limit": "Our DFT code often warns that a k-mesh, which is shifted off Γ, lacks the crystal's symmetry. For 107 bulk crystals with that warning, the HSE06 gaps were within 0.1 eV of VASP's. Its effect on the slabs is untested.", "warnings": ["Nothing tests how far the two crystals would react in time, or whether this interface could be grown. Other faces, endings or oxygen contents can give very different values."], "caution": "Some of these results are doubtful; see the notes after them.", "substrate": {"formula": "WO3", "space_group": "P4/nmm", "lattice_lengths_A": [5.302, 5.302, 3.92], "face": "(001)", "cells_in_the_ending": 1, "outer_planes_before_relaxing": "O, WO₄ at 2.0 Å, W at 2.3 Å (the cut goes through a plane of O₂, and leaves it partly filled, with O)", "on_the_relaxed_bare_face": "each element's outermost atom lies at a depth of 0.0 Å for O and 1.7 Å for W", "hse06_gap_eV": 1.66, "r2scan_rvv10_gap_without_spin_orbit_coupling_eV": 0.94, "spin_orbit_coupling_included": true, "bare_ionisation_energy_eV": 8.55, "bare_electron_affinity_eV": 6.89}, "film": {"formula": "Bi2SiO5", "space_group": "Cmc2_1", "lattice_lengths_A": [15.134, 5.467, 5.31], "face": "(100)", "cells_in_the_ending": 1, "outer_planes_before_relaxing": "O₂, Bi₂ at 1.3 Å, O₂ at 2.4 Å (the cut goes through a plane of O₄, and leaves it partly filled, with O₂)", "on_the_relaxed_bare_face": "each element's outermost atom lies at a depth of 0.0 Å for O, 0.9 Å for Bi and 3.5 Å for Si", "note": "The lattice lengths are the unstrained crystal's, and the bare levels the strained film's.", "hse06_gap_eV": 3.65, "r2scan_rvv10_gap_without_spin_orbit_coupling_eV": 3.26, "spin_orbit_coupling_included": true, "bare_ionisation_energy_eV": 8.13, "bare_electron_affinity_eV": 4.49}, "fit": "1 cell of Bi₂SiO₅(100) on 1 of WO₃(001), with [010] along [100], in 28.1 Å² and 96 atoms; the film is strained by −0.1% and −3.0% in the plane and +1.8% along its normal", "values": {"valence_offset_eV": 0.24, "conduction_offset_eV": 2.22, "work_of_separation_J_per_m2": 1.04, "shortest_distance_across_A": 2.11, "interface_dipole_eV": -0.18, "alignment": "staggered (type II), with the lower conduction edge in WO₃ and the higher valence edge in Bi₂SiO₅"}, "standard_errors": {}, "definitions": {"valence_offset_eV": "The film's valence edge less the substrate's.", "conduction_offset_eV": "The film's conduction edge less the substrate's.", "work_of_separation_J_per_m2": "The energy to part the interface into two relaxed slabs, with the film still strained.", "shortest_distance_across_A": "The shortest distance between an atom of the substrate and one of the film.", "interface_dipole_eV": "How far joining raises the film's levels against the substrate's, from where a common vacuum level puts them."}, "search": ["the learned potential PET-MAD, with D3's dispersion, relaxed 32 placings, and has a work of separation of 0.91 J/m² for this one", "WO₃ ends, before relaxing and in one cell of its face, in O, WO₄ at 2.0 Å, W at 2.3 Å (the cut goes through a plane of O₂, and leaves it partly filled, with O)", "Bi₂SiO₅ ends, before relaxing and in one cell of its face, in O₂, Bi₂ at 1.3 Å, O₂ at 2.4 Å (the cut goes through a plane of O₄, and leaves it partly filled, with O₂)"], "other_endings": [], "bonding": "shortest distance across 2.11 Å (O–W, the film's atom first); contacts within 1.17 times their covalent radii and 0.7 Å of both atoms' shortest: O–W 3.6 per nm² at 2.11 Å, Bi–O 3.6 per nm² at 2.40 Å", "structure": {"cell_A": [[5.302, 0.0, 0.0], [0.0, 5.302, 0.0], [0.0, 0.0, 60.48]], "symbols": "O W O O O O W O O W O O O O W O O W O O O O W O O W O O O O W O O W O O O O W O O W O O O O W O O O Bi Bi O O Si Si O O O O Bi Bi O O O O Bi Bi O O Si Si O O O O Bi Bi O O O O Bi Bi O O Si Si O O O O Bi Bi O O", "substrate_atoms": 48, "positions_from_the_learned_potential_A": [[5.3, 2.65, 7.0], [0.01, 2.65, 8.68], [3.95, 1.3, 8.96], [1.35, 1.3, 8.96], [1.35, 4.01, 8.95], [3.94, 4.0, 8.95], [2.66, 0.0, 9.37], [5.3, 2.66, 11.01], [2.65, 5.3, 11.09], [0.0, 2.65, 12.76], [3.98, 1.33, 13.02], [1.33, 1.33, 13.02], [1.33, 3.98, 13.02], [3.98, 3.98, 13.02], [2.65, 0.0, 13.27], [0.0, 2.65, 14.93], [2.65, 0.0, 15.03], [0.0, 2.65, 16.68], [3.98, 1.33, 16.94], [1.33, 1.33, 16.94], [1.33, 3.98, 16.94], [3.98, 3.98, 16.94], [2.65, 0.0, 17.19], [0.0, 2.65, 18.85], [2.65, 0.0, 18.95], [0.0, 2.65, 20.6], [3.98, 1.33, 20.86], [1.33, 1.33, 20.86], [1.33, 3.98, 20.86], [3.98, 3.98, 20.86], [2.65, 0.0, 21.11], [0.0, 2.65, 22.77], [2.65, 0.0, 22.87], [0.0, 2.65, 24.52], [3.98, 1.33, 24.78], [1.33, 1.33, 24.78], [1.33, 3.98, 24.78], [3.98, 3.98, 24.78], [2.66, 5.29, 25.02], [5.22, 2.76, 26.79], [2.72, 5.25, 26.78], [0.24, 2.69, 28.52], [4.24, 1.16, 28.76], [1.62, 1.55, 28.43], [1.18, 4.22, 28.73], [3.8, 3.79, 28.89], [2.86, 0.01, 28.88], [2.49, 0.3, 30.62], [4.89, 4.91, 53.48], [0.81, 2.26, 53.48], [4.5, 1.42, 52.55], [1.2, 4.07, 52.55], [4.97, 3.43, 51.06], [0.72, 0.77, 51.06], [1.88, 1.04, 49.97], [3.81, 3.69, 49.97], [2.67, 2.49, 50.22], [3.03, 5.14, 50.21], [1.37, 0.98, 48.45], [4.33, 3.63, 48.45], [1.4, 3.89, 47.43], [4.31, 1.24, 47.43], [0.24, 2.48, 46.15], [0.15, 5.12, 46.15], [2.8, 5.13, 46.08], [2.89, 2.47, 46.08], [1.65, 1.24, 44.8], [4.05, 3.9, 44.81], [1.94, 3.52, 43.67], [3.76, 0.86, 43.67], [4.54, 1.0, 42.26], [1.16, 3.64, 42.26], [0.03, 2.44, 42.27], [0.37, 5.09, 42.27], [3.76, 0.87, 40.86], [1.94, 3.53, 40.86], [4.05, 3.89, 39.72], [1.65, 1.24, 39.73], [2.89, 2.48, 38.45], [2.8, 5.12, 38.45], [0.15, 5.13, 38.37], [0.24, 2.47, 38.37], [4.31, 1.24, 37.09], [1.4, 3.9, 37.1], [4.39, 3.67, 36.16], [1.25, 0.89, 35.97], [1.95, 1.03, 34.52], [3.89, 3.68, 34.63], [2.76, 2.47, 34.47], [3.1, 5.12, 34.35], [1.01, 0.86, 33.21], [5.05, 3.4, 33.57], [1.27, 4.08, 31.99], [4.39, 1.44, 31.97], [0.34, 2.48, 30.63], [4.94, 4.95, 31.21]], "relaxed_positions_A": [[5.3, 2.65, 7.0], [0.01, 2.65, 8.68], [3.95, 1.3, 8.96], [1.35, 1.3, 8.96], [1.35, 4.01, 8.95], [3.94, 4.0, 8.95], [2.66, 0.0, 9.37], [5.3, 2.66, 11.01], [2.65, 5.3, 11.09], [0.0, 2.65, 12.76], [3.98, 1.33, 13.02], [1.33, 1.33, 13.02], [1.33, 3.98, 13.02], [3.98, 3.98, 13.02], [2.65, 0.0, 13.27], [0.0, 2.65, 14.93], [2.65, 0.0, 15.03], [0.0, 2.65, 16.68], [3.98, 1.33, 16.94], [1.33, 1.33, 16.94], [1.33, 3.98, 16.94], [3.98, 3.98, 16.94], [2.65, 0.0, 17.19], [0.0, 2.65, 18.85], [2.65, 0.0, 18.95], [0.0, 2.65, 20.6], [3.98, 1.33, 20.86], [1.33, 1.33, 20.86], [1.33, 3.98, 20.86], [3.98, 3.98, 20.86], [2.65, 0.0, 21.11], [0.0, 2.65, 22.77], [2.65, 0.0, 22.87], [0.0, 2.65, 24.52], [3.98, 1.33, 24.78], [1.33, 1.33, 24.78], [1.33, 3.98, 24.78], [3.98, 3.98, 24.78], [2.66, 5.29, 25.01], [5.24, 2.74, 26.71], [2.71, 5.24, 26.76], [0.22, 2.69, 28.46], [4.23, 1.16, 28.68], [1.61, 1.56, 28.4], [1.17, 4.23, 28.68], [3.8, 3.79, 28.82], [2.84, 0.02, 28.84], [2.49, 0.29, 30.58], [4.88, 4.88, 53.43], [0.8, 2.23, 53.43], [4.49, 1.39, 52.49], [1.19, 4.04, 52.49], [4.96, 3.4, 51.0], [0.71, 0.74, 51.0], [1.87, 1.01, 49.92], [3.8, 3.66, 49.92], [2.66, 2.46, 50.16], [3.02, 5.11, 50.16], [1.36, 0.95, 48.39], [4.32, 3.6, 48.39], [1.39, 3.87, 47.37], [4.3, 1.21, 47.38], [0.23, 2.45, 46.1], [0.14, 5.1, 46.1], [2.79, 5.1, 46.02], [2.88, 2.45, 46.02], [1.64, 1.21, 44.74], [4.04, 3.87, 44.75], [1.93, 3.5, 43.61], [3.75, 0.84, 43.61], [4.53, 0.97, 42.21], [1.15, 3.61, 42.21], [0.02, 2.41, 42.21], [0.36, 5.06, 42.21], [3.75, 0.84, 40.81], [1.93, 3.5, 40.8], [4.04, 3.87, 39.67], [1.65, 1.21, 39.67], [2.88, 2.45, 38.39], [2.79, 5.1, 38.39], [0.14, 5.1, 38.32], [0.23, 2.45, 38.32], [4.3, 1.21, 37.04], [1.39, 3.87, 37.04], [4.36, 3.65, 36.09], [1.24, 0.9, 35.91], [1.93, 1.02, 34.46], [3.86, 3.68, 34.56], [2.74, 2.46, 34.38], [3.07, 5.11, 34.28], [0.98, 0.85, 33.15], [5.02, 3.41, 33.49], [1.24, 4.07, 31.95], [4.37, 1.43, 31.9], [0.29, 2.49, 30.55], [4.95, 4.96, 31.12]], "largest_force_eV_per_A": 0.021}, "notes_on_the_results": {"warnings": ["The slab of WO₃ carries a field, by which its levels are put 0.14 eV lower at the interface than in its middle. The values are less sure for that.", "WO₃'s bare levels, and so the dipole, are those of its partly filled plane, and may be far from a real surface's. So may the line-up, where the crystals hardly bond.", "Bi₂SiO₅'s bare levels, and so the dipole, are those of its partly filled plane, and may be far from a real surface's. So may the line-up, where the crystals hardly bond.", "The comparison with measurements had no search of the whole zone, and took every spin–orbit shift from r²SCAN, so it doesn't test how the edges of Bi₂SiO₅ are found here."]}, "run_times": ["structure search with the learned potential PET-MAD and D3 (96 atoms): 351 s on 16 vCPUs (AMD EPYC).", "r²SCAN+rVV10 potentials and edges of a bulk crystal in our DFT code, 2 runs (8 to 16 atoms): 6 to 8 s each on 16 vCPUs (AMD EPYC, Intel Xeon).", "HSE06 band edges of a bulk crystal in our DFT code, 2 runs (8 to 16 atoms): 5 to 21 s each on 16 vCPUs (AMD EPYC).", "r²SCAN+rVV10 relaxation of a slab in our DFT code, 3 runs (48 to 96 atoms): 31 to 563 s each on 16 vCPUs (AMD EPYC, Intel Xeon).", "r²SCAN+rVV10 single point of a slab in our DFT code, 3 runs (48 to 96 atoms): 16 to 219 s each on 16 vCPUs (AMD EPYC, Intel Xeon).", "HSE06 band edges of WO₃, at listed points and over the zone, in our DFT code (8 atoms): 8 s on 16 vCPUs (AMD EPYC).", "HSE06 band edges of Bi₂SiO₅, at listed points and over the zone, in our DFT code (16 atoms): 19 s on 16 vCPUs (AMD EPYC).", "HSE06 band edges of Bi₂SiO₅ over the zone, without and with spin–orbit coupling, each started from r²SCAN, in our DFT code (16 atoms): 125 s on 16 vCPUs (Intel Xeon)."]}